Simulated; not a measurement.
{"series": "Pd clusters on bare InP(110)", "what_changes": "the number of atoms", "about": "These values are gathered from the members' own records, and the series may have further members that aren't given here. A pair of members is compared in the methods that have both. The methods disagree on it if two put it in opposite orders, each by more than any stated margin, and it's otherwise too close to tell if one is within that margin. Signs are counted likewise. A percentage is null where the mean size is within the margin. Agreement between methods doesn't show that they're right.", "quantities": [{"quantity": "energy per atom over the bulk metal, in eV", "methods_and_checks": ["Slab DFT in our DFT code, on the lowest flat and heaped clusters that a search with learned potentials and DFT found. Each semilocal method relaxed those, and any hybrid's or VASP's values are single points. A positive binding is a gain. One that breaks or much stretches a bond of the slab counts as reacted, and is used only where no other was found, or where most clusters react. A cluster is heaped if an atom sits on top of others, or stands over 1.2 Å above one and clearly further from the slab, so an upright one counts. Any other is called flat, and can be tilted, puckered or even three-dimensional. Either may be a saddle. This method missed our own marks against measurements. In r²SCAN+rVV10, dimers' binding on metals had a median error of 47% (0.09 eV; always guessing the measured median gives 34%), too strong in 6 of 14, with the right sign in 10 of 11 changes over 0.1 eV. Lone atoms' binding, nearly all on metals, had a median error of 26% (0.53 eV; always guessing the measured median gives 15%), too strong in 21 of 26, with the right sign in 48 of 62 changes over 0.1 eV. Whether the flat cluster of six is the lower gave the observed wetting in 50 of 59 pairs, and wrongly said 'wets' in 9 and 'does not wet' in 0, while guessing that metals alone are wetted gets 50. No nitride, silica or passivated face was among these. The search can miss a form's lowest cluster, and the slab, its mesh or a sheet's cell can be too small. A search of twice the effort from another seed, on 25 random pairs whose surface mostly stays intact, ended over 0.1 eV lower for 8 of 129 structures and as much higher for 1 (by at most 1.2 eV, or 11% of that one's binding against free atoms). It found 6 forms that the first hadn't, and missed 3. With a denser mesh (and a metal one layer thicker) or a wider sheet, the binding per atom of 12 clusters of four against free atoms moved by at most 0.09 eV (2%). Heaped less flat moved by at most 0.11 eV (10% of its mean size), but for one case whose new search missed the lowest heap, by 2.0 eV."], "members": [{"member": "2 atoms", "note": "The surface reacts, and a lower structure may well have been missed.", "r²SCAN+rVV10": 0.43, "PBEsol": 0.25, "rev-vdW-DF2": 0.35}, {"member": "3 atoms", "note": "The surface reacts, and a lower structure may well have been missed.", "r²SCAN+rVV10": 0.31, "PBEsol": 0.03, "rev-vdW-DF2": 0.09}], "agreement": {"margin": 0.04, "all methods": {"on_each_member's_sign": {"agree": 1, "disagree": 0, "too_close_to_tell": 1}, "on_each_pair's_order": {"agree": 1, "disagree": 0}}, "PBEsol against r²SCAN+rVV10": {"on_each_member's_sign": {"agree": 1, "disagree": 0, "too_close_to_tell": 1}, "on_each_pair's_order": {"agree": 1, "disagree": 0}, "mean_difference": -0.23, "mean_absolute_difference_as_percent_of_the_mean_size": 62.2, "mean_absolute_difference_in_changes_between_members_as_percent_of_their_mean_size": 83.3}, "rev-vdW-DF2 against r²SCAN+rVV10": {"on_each_member's_sign": {"agree": 2, "disagree": 0}, "on_each_pair's_order": {"agree": 1, "disagree": 0}, "mean_difference": -0.15, "mean_absolute_difference_as_percent_of_the_mean_size": 40.5, "mean_absolute_difference_in_changes_between_members_as_percent_of_their_mean_size": 116.7}}}]}